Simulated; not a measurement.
{"series": "Adsorption of the compounds MMe3 on hydroxylated MgO(111), with 13.1 bridging OH per nm²", "what_changes": "the central atom M", "about": "These values are gathered from the members' own records, and the series may have further members that aren't given here. A pair of members is compared in the methods that have both. The methods disagree on it if two put it in opposite orders, each by more than any stated margin, and it's otherwise too close to tell if one is within that margin. Signs are counted likewise. A percentage is null where the mean size is within the margin. Agreement between methods doesn't show that they're right.", "quantities": [{"quantity": "adsorption energy, in eV", "methods_and_checks": ["Plane-wave PAW DFT, with one adsorbate in a periodic slab's cell. A learned potential proposed the poses, r²SCAN+rVV10 relaxed the best, and the other functionals took its lowest structure, which they relaxed again on metals and left as it was elsewhere, so another form may be lower in them. Each value is for the lowest structure found in which the adsorbate stays whole, counted from the clean slab and the free adsorbate, and is negative for binding. A member that reacted in every start, or in effect in its lowest structure, is missing. Reactions weren't searched for and no barrier was calculated, so a member with no remark on a lower product may be only metastable too. Members can also differ in their cell, as each one's coverage shows, and unlike surfaces in their slab's thickness and in how fully they're ended."], "members": [{"member": "AlMe3", "note": "1.1 per nm²; Al bonded to the surface's O at 1.90 Å; counted from the monomer, though its vapour can be largely dimers; its class is unchecked against measurements", "r²SCAN+rVV10": -1.69, "rev-vdW-DF2": -1.47, "RPBE-D3": -1.71, "HSE06-D3": -1.87, "ωB97M-V": -1.67}, {"member": "GaMe3", "note": "1.1 per nm²; Ga bonded to the surface's O at 2.06 Å; its class is unchecked against measurements", "r²SCAN+rVV10": -1.09, "rev-vdW-DF2": -0.88, "RPBE-D3": -1.11, "HSE06-D3": -1.25, "ωB97M-V": -1.07}, {"member": "InMe3", "note": "1.1 per nm²; In bonded to the surface's O at 2.28 Å; its class is unchecked against measurements", "r²SCAN+rVV10": -1.16, "rev-vdW-DF2": -0.93, "RPBE-D3": -1.18, "HSE06-D3": -1.34, "ωB97M-V": -1.16}], "agreement": {"margin": 0.05, "all methods": {"on_each_member's_sign": {"agree": 3, "disagree": 0}, "on_each_pair's_order": {"agree": 2, "disagree": 0, "too_close_to_tell": 1}}, "rev-vdW-DF2 against r²SCAN+rVV10": {"on_each_member's_sign": {"agree": 3, "disagree": 0}, "on_each_pair's_order": {"agree": 2, "disagree": 0, "too_close_to_tell": 1}, "mean_difference": 0.22, "mean_absolute_difference_as_percent_of_the_mean_size": 16.8, "mean_absolute_difference_in_changes_between_members_as_percent_of_their_mean_size": 3.3}, "RPBE-D3 against r²SCAN+rVV10": {"on_each_member's_sign": {"agree": 3, "disagree": 0}, "on_each_pair's_order": {"agree": 3, "disagree": 0}, "mean_difference": -0.02, "mean_absolute_difference_as_percent_of_the_mean_size": 1.5, "mean_absolute_difference_in_changes_between_members_as_percent_of_their_mean_size": 0.0}, "HSE06-D3 against r²SCAN+rVV10": {"on_each_member's_sign": {"agree": 3, "disagree": 0}, "on_each_pair's_order": {"agree": 3, "disagree": 0}, "mean_difference": -0.173, "mean_absolute_difference_as_percent_of_the_mean_size": 13.2, "mean_absolute_difference_in_changes_between_members_as_percent_of_their_mean_size": 3.3}, "ωB97M-V against r²SCAN+rVV10": {"on_each_member's_sign": {"agree": 3, "disagree": 0}, "on_each_pair's_order": {"agree": 3, "disagree": 0}, "mean_difference": 0.0133, "mean_absolute_difference_as_percent_of_the_mean_size": 1.0, "mean_absolute_difference_in_changes_between_members_as_percent_of_their_mean_size": 3.3}}}]}